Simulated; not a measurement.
{"formula": "Mg3In11", "space_group": "Immm", "property": "orbital make-up of the electronic states", "method": {"name": "r²SCAN, with Löwdin's projections of the states", "program": "our DFT code", "known_error": "In our tests on 61 crystals, our DFT code and VASP agreed within 0.05 eV on a centre and 1 point on a share nine times in ten, but another choice of orbitals often changes a share by 10 to 60% of itself, and typically moves a centre by 0.1 eV, or by 0.3 for an early metal's d and 0.7 for a metal's p."}, "notes": ["Our DFT code projects the states on free atoms' orbitals, made orthogonal by Löwdin's method, and our own script averages over energy, so counts and shares are approximate.", "A shell's centre is the mean energy of the middle 80% of its filled states, over all its element's atoms, and its marks are the means around their 10% and 90% points. Its count includes its share of the bonds, so a formally empty shell has one too.", "Energies are from the Fermi level, and states are counted down to −17 eV. A shell may have gaps between its marks, so its centre is a mean and needn't be a level. Weight in a distant band can pull a mark far out, and the centre too.", "Densities of states are of both spins, and are converged to about 5%, except beside narrow peaks and in dips. Those at the Fermi level are averaged over about 0.1 eV, so beside a steep edge they take in its tail.", "The rest of the states lies in shells that aren't named, such as most elements' outer s, or in no orbital, as between the atoms. Most metals' empty p shells aren't projected on, so their neighbours' counts and shares take in part of that weight.", "These states are calculated without spin–orbit coupling, which would split In 5p."], "caution": "The crystal's structure or ground state is in some doubt; see the notes after the results.", "structure": {"cell": {"a": 4.53, "b": 14.191, "c": 11.252}, "sites": [["Mg", "2a", 0, 0, 0], ["Mg", "4i", 0, 0, 0.2861], ["In", "2d", 0.5, 0, 0.5], ["In", "4h", 0, 0.145, 0.5], ["In", "8l", 0, 0.2591, 0.1464], ["In", "8l", 0, 0.3915, 0.3631]], "relaxed_in": "r²SCAN", "starting_structure": "a guess, made by putting other elements into another crystal's structure, and relaxing or resizing it with learned potentials"}, "values": {"filled_shells": {"In 5s": {"electrons_per_atom": 1.3, "centre_eV": -5.04, "lower_mark_eV": -8.5, "upper_mark_eV": -1.3}, "In 5p": {"electrons_per_atom": 2.1, "centre_eV": -3.21, "lower_mark_eV": -7.4, "upper_mark_eV": -0.6}}, "states_at_the_fermi_level_per_eV_per_atom": 0.39, "mean_states_per_eV_per_atom_in_ranges_from_the_fermi_level": {"−1.5 to 0 eV": 0.42, "−0.3 to 0 eV": 0.41, "0 to 0.3 eV": 0.4, "0 to 1.5 eV": 0.43}, "shares_at_the_fermi_level_percent": {"In 5p": 68, "In 5s": 22, "the rest": 10}, "states_at_the_fermi_level_per_eV_per_atom_of_its_element": {"In 5s": 0.11, "In 5p": 0.34}}, "ground_state": {"method": "r²SCAN", "program": "our DFT code", "energy_above_hull_meV_per_atom": 64, "magnetic_order": "none"}, "notes_on_the_results": {"notes": ["Within 1.5 eV of the Fermi level the density of states, per eV and atom and averaged over about 0.1 eV, is highest (0.49) at the upper end of that range. Within 1.5 eV of the Fermi level it is lowest (0.39) at the Fermi level.", "The remaining notes are on the crystal's structure and ground state.", "The crystal's relaxation moved far from the starting structure."]}, "run_times": {"this_property": ["Our DFT code, r²SCAN single point with density of states (14 atoms, 8×8×8 k-mesh, 15×15×15 k-mesh for the density of states): 5.2 min on 16 vCPUs (Intel Xeon)."]}}